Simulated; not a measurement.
{"reaction": "GaF3 + GeH2 → Ga(GeH2F)F2", "what": "Insertion in the gas: GeH2 inserts into the Ga–F bond.", "about": "One reaction of two uncharged molecules in the gas. The first is a precursor for atomic layer or chemical vapour deposition, a fragment of one or the product of its earlier exchanges, and the other a co-reactant, etchant, by-product or radical that it may meet. Such reactions run where doses overlap, and are only analogues of those on a surface. The reaction was listed by rule, so the same pair may react faster in another way, and its molecules may never have been made. Each is taken as a monomer, though some, such as BH3 and many of Al's, dimerise. Formulas show which atoms are joined, and no multiple bonds.", "method": {"program": "PySCF 2.15.1, in Gaussian basis sets with density fitting. Elements beyond Kr have scalar-relativistic core potentials, and lighter ones no relativity.", "search": "The learned potential OrbMol-v2 searched each molecule's shapes, conformers and spins. It sought the path from random guesses with the bonds half made, and by drawing the free molecules together, and followed each saddle down on both sides. Isomers of one complex are taken to interconvert freely.", "structures": "The lowest few forms of each molecule and the lowest path's saddles were relaxed in ωB97X-D3(BJ), in def2-TZVP with def2-SVP on C and H. So were that path's intermediates, and the reactants' complex and the deepest one where the potential binds them by over 34 kJ/mol, in one whole spin. That functional also gave the harmonic vibrations (by finite differences), the dipoles, the Mayer bond orders and the Hirshfeld charges, whose free atoms are spherical, spin-restricted Hartree–Fock ones.", "energies": "Single points on those structures in def2-TZVPD, with no counterpoise correction. ωB97M-V is the main method, and each molecule has the spin that is lowest in it. Open shells are unrestricted, and so is a singlet saddle, pair's complex or molecule with a partly filled d shell, where ωB97X-D3(BJ) finds that lower. Those states were tested for stability only in that functional, from which the others start. The d⁰ molecules of Cr, Ru and Os were tested too, unless a doubt says otherwise, but are taken as open shells only where all four functionals prefer that by 8 kJ/mol or more, since exact exchange favours it. Other singlet molecules are restricted and untested. r²SCAN has no exact exchange, and usually puts barriers too low. Spin–orbit coupling is left out, but for the levels of free O, OH and halogen atoms, which are from separate first-order PBE0 runs in our DFT code.", "CCSD(T)": "On restricted Hartree–Fock orbitals with a frozen core, in def2-TZVPP, plus MP2's change on going to def2-QZVPP. It isn't extrapolated to a complete basis. Transition metals' outer s and p shells, and the d shells of Ga to Br and In to I, are correlated in these valence bases with no counterpoise correction, which overbinds their saddles and complexes (by up to 26 kJ/mol, or 39%, in a few tests in MP2).", "thermal_terms": "Ideal gases at 1 bar, of rigid rotors with unscaled harmonic vibrations, each in one conformer. The entropy of modes under about 100 cm⁻¹ is damped by Grimme's formula. All the methods share these terms.", "rates": "Transition-state theory from the free reactants over each saddle, with Eckart's tunnelling. That is in series with their meeting, as hard spheres 5 Å across, and with the products' parting, by detailed balance with such a meeting (or for a single product, with its falling apart at kT/h). They're forward rates, in the limit of high pressure, with any complex in a steady state. An error of 10 kJ/mol changes one eightfold at 300 °C. The shared entropies' error can be tenfold too, and isn't in the spread."}, "known_errors": ["Against measurements on small molecules, ωB97M-V missed three of our five marks. Its reaction enthalpies are off by 7 kJ/mol on average (8%) in 27 cases with no transition metal, which passed, and by 20 (24%) in 14 with one, which missed. Its 16 rates of abstraction are off threefold on average, which passed. Its 12 other rates are off twentyfold, and their changes between like cases by 106%, which missed. The worst are its only two of transition metals: Ti(NMe2)4 with NH3 is ten million times too slow, for no known reason, and Fe(CO)4 with H2, which changes spin, 20,000 times too fast. Its 20 activation energies are off by 7 kJ/mol (42%), which missed. In that order CCSD(T), which lacks that Ti case, is off by 6%, 16%, elevenfold, eightfold and 21%. Four more cases have no calculated rate. Nearly all the rates are of silanes and germanes, and none is of Mo, W, Ru, Rh or Ir, nor of an exchange between centres, a silylation, an addition to an oxo or a transfer of O.", "In 47 random cases with a rate, most of them small, a separate search from other random starts gave one over ten times higher in 1 (2%), by 300,000 times, and over ten times lower in 2.", "DFT refines only the potential's lowest saddle for a stage, unless that fails. "], "molecules": {"GaF3": {"spin": "singlet", "reacting_bonds": ["Ga–F 1.73 Å, order 1.06"], "charges_e": ["Ga +0.83"], "dipole_D": 0.02, "symmetry_number": 6}, "GeH2": {"spin": "singlet", "dipole_D": 0.05, "symmetry_number": 2}, "Ga(GeH2F)F2": {"spin": "singlet", "reacting_bonds": ["Ga–Ge 2.41 Å, order 0.93", "Ge–F 1.75 Å, order 0.92"], "charges_e": ["Ga +0.59", "Ge +0.34"], "dipole_D": 3.05, "symmetry_number": 1}}, "the_parted_bond_in_the_product": "Ga–F 3.35 Å, order 0.03", "reaction_enthalpy_at_298_K_kJ_mol": {"ωB97M-V": -185.0, "PW6B95-D3(BJ)": -190.2, "PBE0-D3(BJ)": -201.8, "r²SCAN-D4": -206.4, "CCSD(T)": -185.7, "range": "21.4 kJ/mol, 11% of their mean size", "signs": "agree"}, "of_which_zero_point_kJ_mol": 14.7, "reaction_entropy_at_298_K_J_mol_K": -138.1, "ωB97M-V_reaction_free_energy_at_1_bar_kJ_mol": {"100 °C": -132.9, "200 °C": -118.3, "300 °C": -103.7, "400 °C": -89.2}, "paths": [{"whole_spin": "singlet", "tries": 64, "path": "The lowest found. A lower one may exist.", "stages": [{"no_barrier": "On the potential the free reactants can fall together into the product with no barrier. ωB97X-D3(BJ) single points at 27 places on that approach, from +0 to -225 kJ/mol over those molecules in their lowest spins, show none over 4 kJ/mol, though one between two of them wouldn't show, and that functional and basis tend to bind more than ωB97M-V does."}]}], "rates": {"no_saddle": "The methods enter only by the reaction's free energy, so their agreement says nothing of the rate's error.", "°C": [100, 200, 300, 400], "log10_rate_constant_cm3_per_molecule_and_s": {"hard spheres": [-9.5, -9.4, -9.4, -9.4]}, "ωB97M-V_log10_chance_per_collision": [0.0, 0.0, 0.0, 0.0], "ωB97M-V_limited_at_300_°C_by": "the reactants' meeting, so this is only a ceiling, and the need to line up can make the real rate far lower"}, "doubts": ["A single product has to lose its energy in collisions, so at a reactor's low pressure the rate can be far lower, or the product may fall apart in another way."], "run_times": ["search over shapes, conformers and spins, with the learned potential OrbMol-v2, 3 runs (3 to 7 atoms): 9 to 18 s each on 4 vCPUs (AMD EPYC, Intel Xeon).", "ωB97X-D3(BJ) relaxations and vibrations, and single points in four functionals, in PySCF, 2 runs (3 to 4 atoms): 19 to 86 s each on 4 vCPUs (AMD EPYC, Intel Xeon).", "ωB97X-D3(BJ) relaxations and vibrations, and single points in four functionals, in PySCF (7 atoms): 250 s on 8 vCPUs (AMD EPYC).", "search for a reaction's path, with the learned potential OrbMol-v2 (7 atoms): 94 s on 16 vCPUs (Intel Xeon).", "ωB97X-D3(BJ) single points along a path, in PySCF (7 atoms): 92 s on 8 vCPUs (AMD EPYC).", "CCSD(T) in a triple-zeta basis, and MP2 in that and a quadruple-zeta one, in PySCF, 2 runs (3 to 4 atoms): 7 to 91 s each on 4 vCPUs (AMD EPYC, Intel Xeon).", "CCSD(T) in a triple-zeta basis, and MP2 in that and a quadruple-zeta one, in PySCF (7 atoms): 657 s on 8 vCPUs (AMD EPYC)."]}